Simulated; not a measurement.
{"material": "Fm-3m ZrO₂(111) on F-43m GaN(110)", "family": "junctions of semiconductors and insulators", "design": {"substrate": "GaN F-43m", "film": "ZrO2 Fm-3m", "fit": 1}, "method": "One abrupt interface between two stoichiometric slabs in vacuum, at 0 K, with the film strained to the substrate. Indices are on the axes of each space group's standard setting. Each crystal was relaxed beforehand in r²SCAN+rVV10 in VASP. The learned potential PET-MAD ranked its faces and endings, and with D3 chose the arrangement, and but for magnetic metals and some other magnets set the film's thinning and inner displacements and each slab's far face, which DFT holds as they are. r²SCAN+rVV10 in our DFT code (PAW, 480 eV, dipole correction) relaxed up to 6 Å on each side of the interface, and the same atoms of each slab alone, for up to three pairs of endings. The values are those of the pair with the highest work of separation less the cost of its two cuts, which is the potential's less what the bare slabs gain in DFT. Band edges are those of the unstrained bulk crystals in HSE06, plus any spin–orbit shift from r²SCAN in VASP, lined up by the atoms' potentials in each slab's middle, and followed to the interface along any field there.", "check_against_measurements": {"summary": "The valence offsets were compared with published measurements on 103 pairs, whatever face was measured, and the conduction offsets on 40, many of them derived from measured gaps. They were 0.91 and 0.93 eV off (root mean square). Half of the valence offsets were within 0.38 eV, but 19 missed by over 1 eV, and the worst by 3.9 eV. Sorted afterwards, those with a face that is said to be made neutral by a partly filled plane, or with a warning of a field, did no better than predicting no change, and those with a gap of over 6 eV were about 1.2 eV off. The work and the dipole are unchecked. About a fifth of the library was added after this comparison: most of its magnets, ordered alloys and semimetals, every crystal of over 24 atoms, and those with Pr, Nd or a noble gas.", "properties": {"valence offset": {"bar": "missed, with a mean error in a change of 0.92 eV, against a bar of 0.35 and 1.76 for predicting no change", "least_change_taken_as_resolved": "0.95 eV"}, "conduction offset": {"bar": "missed, with a mean error in a change of 0.70 eV, against a bar of 0.35 and 1.42 for predicting no change", "least_change_taken_as_resolved": "0.95 eV"}}}, "known_limit": "Our DFT code often warns that a k-mesh, which is shifted off Γ, lacks the crystal's symmetry. For 107 bulk crystals with that warning, the HSE06 gaps were within 0.1 eV of VASP's. Its effect on the slabs is untested.", "warnings": ["Nothing tests how far the two crystals would react in time, or whether this interface could be grown. Other faces, endings or oxygen contents can give very different values."], "substrate": {"formula": "GaN", "space_group": "F-43m", "lattice_lengths_A": [4.497, 4.497, 4.497], "face": "(110)", "cells_in_the_ending": 1, "outer_planes_before_relaxing": "GaN, GaN at 1.6 Å", "on_the_relaxed_bare_face": "each element's outermost atom lies at a depth of 0.0 Å for N and 0.2 Å for Ga", "hse06_gap_eV": 3.0, "r2scan_rvv10_gap_without_spin_orbit_coupling_eV": 2.14, "spin_orbit_coupling_included": true, "bare_ionisation_energy_eV": 6.66, "bare_electron_affinity_eV": 3.66}, "film": {"formula": "ZrO2", "space_group": "Fm-3m", "lattice_lengths_A": [5.081, 5.081, 5.081], "face": "(111)", "cells_in_the_ending": 1, "outer_planes_before_relaxing": "O, Zr at 0.7 Å, O at 1.5 Å, O at 2.9 Å", "on_the_relaxed_bare_face": "each element's outermost atom lies at a depth of 0.0 Å for O and 0.7 Å for Zr", "note": "The lattice lengths are the unstrained crystal's, and the bare levels the strained film's.", "hse06_gap_eV": 5.0, "r2scan_rvv10_gap_without_spin_orbit_coupling_eV": 3.89, "spin_orbit_coupling_included": true, "bare_ionisation_energy_eV": 7.83, "bare_electron_affinity_eV": 2.83}, "fit": "5 cells of ZrO₂(111) on 4 of GaN(110), with [1-21] along [1-10], in 57.2 Å² and 201 atoms; the film is strained by +2.2% and +0.1% in the plane and −1.0% along its normal", "values": {"valence_offset_eV": -1.35, "conduction_offset_eV": 0.64, "work_of_separation_J_per_m2": 1.96, "shortest_distance_across_A": 1.87, "interface_dipole_eV": -0.18, "alignment": "straddling (type I), with the lower conduction edge in GaN and the higher valence edge in GaN"}, "standard_errors": {}, "definitions": {"valence_offset_eV": "The film's valence edge less the substrate's.", "conduction_offset_eV": "The film's conduction edge less the substrate's.", "work_of_separation_J_per_m2": "The energy to part the interface into two relaxed slabs, with the film still strained.", "shortest_distance_across_A": "The shortest distance between an atom of the substrate and one of the film.", "interface_dipole_eV": "How far joining raises the film's levels against the substrate's, from where a common vacuum level puts them."}, "search": ["the learned potential PET-MAD, with D3's dispersion, relaxed 32 placings, and has a work of separation of 1.91 J/m² for this one", "GaN ends, before relaxing and in one cell of its face, in GaN, GaN at 1.6 Å", "ZrO₂ ends, before relaxing and in one cell of its face, in O, Zr at 0.7 Å, O at 1.5 Å, O at 2.9 Å"], "other_endings": [], "bonding": "shortest distance across 1.87 Å (O–Ga, the film's atom first); contacts within 1.17 times their covalent radii and 0.7 Å of both atoms' shortest: O–Ga 7.0 per nm² at 1.87–1.98 Å, Zr–N 7.0 per nm² at 2.19–2.85 Å", "structure": {"cell_A": [[-6.359, 0.0, 0.0], [-3.18, -8.993, 0.0], [0.0, 0.0, 51.2]], "symbols": "Ga N Ga N Ga N Ga N Ga N Ga N Ga N Ga N Ga N Ga N Ga N Ga N Ga N Ga N Ga N Ga N Ga N Ga N Ga N Ga N Ga N Ga N Ga N Ga N Ga N Ga N Ga N Ga N Ga N Ga N Ga N Ga N Ga N Ga N Ga N Ga N Ga N Ga N Ga N Ga N Ga N Ga N Ga N Ga N Ga N Ga N Ga N Ga N O Zr O O Zr O O Zr O O Zr O O Zr O O Zr O O Zr O O Zr O O Zr O O Zr O O Zr O O Zr O O Zr O O Zr O O Zr O O Zr O O Zr O O Zr O O Zr O O Zr O O Zr O O Zr O O Zr O O Zr O O Zr O O Zr O O Zr O O Zr O O Zr O O Zr O O Zr O O Zr O O Zr O O Zr O O Zr O", "substrate_atoms": 96, "positions_from_the_learned_potential_A": [[-4.77, -2.03, 6.79], [-3.18, -1.13, 6.56], [-6.36, -4.48, 8.12], [-4.77, -3.38, 8.16], [-4.77, -2.24, 9.77], [-6.36, -1.11, 9.75], [-6.36, -4.5, 11.34], [-4.77, -3.37, 11.34], [-4.77, -2.25, 12.93], [-6.36, -1.12, 12.93], [-3.18, -4.5, 14.52], [-4.77, -3.37, 14.52], [-4.77, -2.25, 16.11], [-3.18, -1.12, 16.11], [-6.36, -4.5, 17.7], [-4.77, -3.37, 17.7], [-4.77, -2.26, 19.3], [-6.36, -1.13, 19.27], [-6.36, -4.5, 20.85], [-4.77, -3.38, 20.89], [-4.79, -2.28, 22.55], [-6.36, -1.15, 22.4], [-6.42, -4.44, 23.91], [-4.83, -3.44, 24.12], [-1.59, -2.03, 6.79], [-6.36, -1.13, 6.56], [-3.18, -4.48, 8.12], [-1.59, -3.38, 8.16], [-1.59, -2.24, 9.77], [-3.18, -1.11, 9.75], [-3.18, -4.5, 11.34], [-1.59, -3.37, 11.34], [-1.59, -2.25, 12.93], [-3.18, -1.12, 12.93], [-6.36, -4.5, 14.52], [-1.59, -3.37, 14.52], [-1.59, -2.25, 16.11], [-6.36, -1.12, 16.11], [-3.18, -4.5, 17.7], [-1.59, -3.37, 17.7], [-1.59, -2.25, 19.29], [-3.18, -1.13, 19.26], [-3.17, -4.49, 20.86], [-1.58, -3.38, 20.87], [-1.58, -2.25, 22.48], [-3.18, -1.17, 22.39], [-3.17, -4.34, 23.92], [-1.6, -3.29, 24.11], [-4.77, -6.53, 6.79], [-3.18, -5.63, 6.56], [-6.36, -8.98, 8.12], [-4.77, -7.88, 8.16], [-4.77, -6.74, 9.77], [-6.36, -5.61, 9.75], [-3.18, 0.0, 11.34], [-4.77, -7.87, 11.34], [-4.77, -6.74, 12.93], [-6.36, -5.62, 12.93], [-0.0, 0.0, 14.52], [-4.77, -7.87, 14.52], [-4.77, -6.74, 16.11], [-3.18, -5.62, 16.11], [-3.18, 0.0, 17.7], [-4.77, -7.87, 17.7], [-4.77, -6.75, 19.29], [-6.36, -5.63, 19.27], [-3.18, -0.0, 20.83], [-4.77, -7.86, 20.89], [-4.75, -6.7, 22.5], [-6.38, -5.64, 22.42], [-6.33, -8.88, 23.78], [-4.71, -7.87, 24.03], [-7.95, -6.53, 6.79], [-6.36, -5.63, 6.56], [-3.18, -8.98, 8.12], [-7.95, -7.88, 8.16], [-7.95, -6.74, 9.77], [-3.18, -5.61, 9.75], [0.0, 0.0, 11.34], [-7.95, -7.87, 11.34], [-7.95, -6.74, 12.93], [-3.18, -5.62, 12.93], [-3.18, 0.0, 14.52], [-7.95, -7.87, 14.52], [-7.95, -6.74, 16.11], [-6.36, -5.62, 16.11], [0.0, 0.0, 17.7], [-7.95, -7.87, 17.7], [-7.95, -6.74, 19.29], [-3.18, -5.62, 19.28], [-3.18, -8.99, 20.85], [-7.95, -7.87, 20.86], [-7.96, -6.76, 22.49], [-3.16, -5.61, 22.45], [-9.5, -8.98, 23.91], [-7.93, -7.9, 24.05], [-7.28, -4.09, 44.64], [-5.04, -4.09, 43.86], [-6.18, -5.89, 43.14], [-5.08, -4.09, 41.73], [-6.15, -5.89, 41.0], [-7.2, -4.09, 40.29], [-6.12, -5.89, 38.82], [-7.18, -4.09, 38.1], [-5.07, -4.09, 37.38], [-7.18, -4.09, 35.92], [-5.06, -4.09, 35.2], [-6.13, -5.89, 34.48], [-5.06, -4.09, 33.01], [-6.12, -5.89, 32.29], [-7.19, -4.09, 31.58], [-6.22, -5.82, 30.08], [-7.16, -4.03, 29.42], [-5.04, -4.0, 28.68], [-7.02, -3.87, 26.94], [-4.95, -4.21, 26.54], [-6.16, -5.72, 25.4], [-4.1, -5.89, 44.64], [-8.22, -5.89, 43.86], [-3.0, -7.69, 43.14], [-8.26, -5.89, 41.73], [-2.97, -7.69, 41.0], [-4.02, -5.89, 40.29], [-2.94, -7.69, 38.82], [-4.0, -5.89, 38.1], [-8.25, -5.89, 37.38], [-4.0, -5.89, 35.92], [-8.24, -5.89, 35.2], [-2.95, -7.69, 34.48], [-8.24, -5.89, 33.01], [-2.94, -7.69, 32.29], [-4.01, -5.89, 31.58], [-2.74, -7.66, 30.08], [-3.98, -5.93, 29.41], [-8.27, -5.76, 28.45], [-4.65, -6.02, 27.43], [-7.94, -6.04, 26.45], [-2.86, -7.67, 26.46], [-0.92, -0.49, 44.64], [-5.04, -0.5, 43.86], [-6.18, -2.29, 43.14], [-5.08, -0.49, 41.73], [-6.15, -2.29, 41.0], [-0.85, -0.49, 40.29], [-6.12, -2.29, 38.82], [-0.82, -0.49, 38.1], [-5.07, -0.49, 37.38], [-0.82, -0.49, 35.92], [-5.06, -0.49, 35.2], [-6.13, -2.29, 34.48], [-5.06, -0.49, 33.01], [-6.12, -2.29, 32.29], [-0.83, -0.49, 31.58], [-6.11, -2.28, 30.14], [-0.81, -0.49, 29.4], [-5.11, -0.61, 28.5], [-1.36, -0.38, 27.39], [-4.79, -0.41, 26.5], [-6.33, -1.22, 25.43], [-7.28, -7.69, 44.64], [-5.04, -7.69, 43.86], [-3.0, -0.49, 43.14], [-5.08, -7.69, 41.73], [-2.97, -0.49, 41.0], [-7.2, -7.69, 40.29], [-2.94, -0.49, 38.82], [-7.18, -7.69, 38.1], [-5.07, -7.69, 37.38], [-7.18, -7.69, 35.92], [-5.06, -7.69, 35.2], [-2.95, -0.49, 34.48], [-5.06, -7.69, 33.01], [-2.94, -0.49, 32.29], [-7.19, -7.69, 31.58], [-3.04, -0.57, 30.08], [-7.07, -7.68, 29.44], [-4.98, -7.7, 29.3], [-6.8, -7.71, 27.23], [-4.9, -7.67, 26.22], [-2.96, -0.62, 25.49], [-4.1, -2.29, 44.64], [-1.86, -2.29, 43.86], [-3.0, -4.09, 43.14], [-1.9, -2.29, 41.73], [-2.97, -4.09, 41.0], [-4.02, -2.29, 40.29], [-2.94, -4.09, 38.82], [-4.0, -2.29, 38.1], [-1.89, -2.29, 37.38], [-4.0, -2.29, 35.92], [-1.88, -2.29, 35.2], [-2.95, -4.09, 34.48], [-1.88, -2.29, 33.01], [-2.94, -4.09, 32.29], [-4.01, -2.29, 31.58], [-2.91, -4.1, 30.14], [-3.96, -2.34, 29.42], [-1.87, -2.37, 28.64], [-3.87, -2.43, 26.98], [-1.75, -2.15, 26.42], [-3.14, -5.0, 25.68]], "relaxed_positions_A": [[-4.77, -2.03, 6.79], [-3.18, -1.13, 6.56], [-6.36, -4.48, 8.12], [-4.77, -3.38, 8.16], [-4.77, -2.24, 9.77], [-6.36, -1.11, 9.75], [-6.36, -4.5, 11.34], [-4.77, -3.37, 11.34], [-4.77, -2.25, 12.93], [-6.36, -1.12, 12.93], [-3.18, -4.5, 14.52], [-4.77, -3.37, 14.52], [-4.77, -2.25, 16.11], [-3.18, -1.12, 16.11], [-6.36, -4.5, 17.7], [-4.77, -3.37, 17.7], [-4.77, -2.26, 19.3], [-6.36, -1.13, 19.27], [-6.36, -4.5, 20.85], [-4.77, -3.38, 20.9], [-4.79, -2.28, 22.55], [-6.35, -1.14, 22.41], [-6.42, -4.42, 23.91], [-4.83, -3.42, 24.14], [-1.59, -2.03, 6.79], [-6.36, -1.13, 6.56], [-3.18, -4.48, 8.12], [-1.59, -3.38, 8.16], [-1.59, -2.24, 9.77], [-3.18, -1.11, 9.75], [-3.18, -4.5, 11.34], [-1.59, -3.37, 11.34], [-1.59, -2.25, 12.93], [-3.18, -1.12, 12.93], [-6.36, -4.5, 14.52], [-1.59, -3.37, 14.52], [-1.59, -2.25, 16.11], [-6.36, -1.12, 16.11], [-3.18, -4.5, 17.7], [-1.59, -3.37, 17.7], [-1.59, -2.25, 19.29], [-3.18, -1.13, 19.27], [-3.17, -4.49, 20.86], [-1.58, -3.37, 20.88], [-1.58, -2.25, 22.49], [-3.18, -1.17, 22.4], [-3.18, -4.33, 23.93], [-1.6, -3.28, 24.14], [-4.77, -6.53, 6.79], [-3.18, -5.63, 6.56], [-6.36, -8.98, 8.12], [-4.77, -7.88, 8.16], [-4.77, -6.74, 9.77], [-6.36, -5.61, 9.75], [-3.18, 0.0, 11.34], [-4.77, -7.87, 11.34], [-4.77, -6.74, 12.93], [-6.36, -5.62, 12.93], [0.0, 0.0, 14.52], [-4.77, -7.87, 14.52], [-4.77, -6.74, 16.11], [-3.18, -5.62, 16.11], [-3.18, 0.0, 17.7], [-4.77, -7.87, 17.7], [-4.77, -6.75, 19.29], [-6.36, -5.63, 19.27], [-3.18, -0.0, 20.84], [-4.77, -7.86, 20.89], [-4.75, -6.69, 22.49], [-6.37, -5.64, 22.42], [-6.33, -8.86, 23.78], [-4.7, -7.86, 24.04], [-7.95, -6.53, 6.79], [-6.36, -5.63, 6.56], [-3.18, -8.98, 8.12], [-7.95, -7.88, 8.16], [-7.95, -6.74, 9.77], [-3.18, -5.61, 9.75], [0.0, 0.0, 11.34], [-7.95, -7.87, 11.34], [-7.95, -6.74, 12.93], [-3.18, -5.62, 12.93], [-3.18, 0.0, 14.52], [-7.95, -7.87, 14.52], [-7.95, -6.74, 16.11], [-6.36, -5.62, 16.11], [0.0, 0.0, 17.7], [-7.95, -7.87, 17.7], [-7.95, -6.74, 19.29], [-3.18, -5.62, 19.29], [-3.18, -8.99, 20.85], [-7.95, -7.87, 20.87], [-7.96, -6.76, 22.5], [-3.15, -5.6, 22.47], [-9.5, -8.97, 23.91], [-7.92, -7.89, 24.08], [-7.28, -4.09, 44.64], [-5.05, -4.09, 43.86], [-6.19, -5.89, 43.14], [-5.09, -4.09, 41.73], [-6.15, -5.89, 41.0], [-7.21, -4.09, 40.29], [-6.12, -5.89, 38.82], [-7.19, -4.09, 38.1], [-5.07, -4.09, 37.38], [-7.18, -4.09, 35.92], [-5.07, -4.09, 35.2], [-6.13, -5.89, 34.48], [-5.06, -4.09, 33.01], [-6.13, -5.89, 32.3], [-7.19, -4.09, 31.58], [-6.22, -5.81, 30.09], [-7.16, -4.03, 29.41], [-5.04, -4.0, 28.69], [-7.01, -3.87, 26.96], [-4.95, -4.2, 26.54], [-6.17, -5.71, 25.39], [-4.1, -5.89, 44.64], [-8.23, -5.89, 43.86], [-3.01, -7.69, 43.14], [-8.27, -5.89, 41.73], [-2.97, -7.69, 41.0], [-4.03, -5.89, 40.29], [-2.94, -7.69, 38.82], [-4.01, -5.89, 38.1], [-8.25, -5.89, 37.38], [-4.0, -5.89, 35.92], [-8.25, -5.89, 35.2], [-2.95, -7.69, 34.48], [-8.24, -5.89, 33.01], [-2.95, -7.69, 32.3], [-4.01, -5.89, 31.58], [-2.75, -7.66, 30.08], [-3.98, -5.93, 29.41], [-8.27, -5.77, 28.45], [-4.66, -6.01, 27.44], [-7.94, -6.04, 26.45], [-2.86, -7.67, 26.48], [-0.92, -0.49, 44.64], [-5.05, -0.5, 43.86], [-6.19, -2.29, 43.14], [-5.09, -0.49, 41.73], [-6.15, -2.29, 41.0], [-0.85, -0.49, 40.29], [-6.12, -2.29, 38.82], [-0.83, -0.49, 38.1], [-5.07, -0.49, 37.38], [-0.82, -0.49, 35.92], [-5.07, -0.49, 35.2], [-6.13, -2.29, 34.48], [-5.06, -0.49, 33.01], [-6.13, -2.29, 32.3], [-0.83, -0.49, 31.58], [-6.11, -2.28, 30.15], [-0.82, -0.49, 29.39], [-5.11, -0.6, 28.5], [-1.38, -0.38, 27.39], [-4.79, -0.41, 26.5], [-6.34, -1.21, 25.44], [-7.28, -7.69, 44.64], [-5.05, -7.69, 43.86], [-3.01, -0.49, 43.14], [-5.09, -7.69, 41.73], [-2.97, -0.49, 41.0], [-7.21, -7.69, 40.29], [-2.94, -0.49, 38.82], [-7.19, -7.69, 38.1], [-5.07, -7.69, 37.38], [-7.18, -7.69, 35.92], [-5.07, -7.69, 35.2], [-2.95, -0.49, 34.48], [-5.06, -7.69, 33.01], [-2.95, -0.49, 32.3], [-7.19, -7.69, 31.58], [-3.04, -0.57, 30.09], [-7.08, -7.68, 29.43], [-4.99, -7.7, 29.3], [-6.79, -7.71, 27.23], [-4.89, -7.66, 26.21], [-2.97, -0.64, 25.48], [-4.1, -2.29, 44.64], [-1.87, -2.3, 43.86], [-3.01, -4.09, 43.14], [-1.91, -2.29, 41.73], [-2.97, -4.09, 41.0], [-4.03, -2.29, 40.29], [-2.94, -4.09, 38.82], [-4.01, -2.29, 38.1], [-1.89, -2.29, 37.38], [-4.0, -2.29, 35.92], [-1.89, -2.29, 35.2], [-2.95, -4.09, 34.48], [-1.88, -2.29, 33.01], [-2.95, -4.09, 32.3], [-4.01, -2.29, 31.58], [-2.9, -4.11, 30.14], [-3.96, -2.34, 29.41], [-1.87, -2.37, 28.65], [-3.87, -2.43, 26.99], [-1.76, -2.15, 26.41], [-3.15, -5.03, 25.68]], "largest_force_eV_per_A": 0.055}, "run_times": ["structure search with the learned potential PET-MAD and D3 (201 atoms): 663 s on 16 vCPUs (AMD EPYC).", "r²SCAN+rVV10 potentials and edges of a bulk crystal in our DFT code, 2 runs (2 to 3 atoms): 3 to 6 s each on 16 vCPUs (AMD EPYC).", "HSE06 band edges of a bulk crystal in our DFT code, 2 runs (2 to 3 atoms): 4 to 7 s each on 16 vCPUs (AMD EPYC, Intel Xeon).", "r²SCAN+rVV10 relaxation of a slab in our DFT code, 3 runs (96 to 201 atoms): 57 to 524 s each on 16 vCPUs (AMD EPYC, Intel Xeon).", "r²SCAN+rVV10 single point of a slab in our DFT code, 3 runs (96 to 201 atoms): 91 to 216 s each on 16 vCPUs (AMD EPYC, Intel Xeon)."]}